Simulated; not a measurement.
{"series": "Local modes of Al_Hf–N_O(+3) across hosts", "what_changes": "the host", "about": "These values are gathered from the members' own records, and the series may have further members that aren't given here. A pair of members is compared in the methods that have both. The methods disagree on it if two put it in opposite orders, each by more than any stated margin, and it's otherwise too close to tell if one is within that margin. Signs are counted likewise. A percentage is null where the mean size is within the margin. Agreement between methods doesn't show that they're right.", "quantities": [{"quantity": "the harmonic wavenumber of the highest local vibrational mode of the defect's light atoms and their neighbours, in cm⁻¹", "methods_and_checks": ["Plane-wave PAW DFT in VASP, by finite displacements, in cells of 64 to 224 sites. Each method relaxes the defect itself, on one fixed lattice. A mode counts as local only outside the host's phonon bands, so a defect with none may still vibrate faster than one whose mode lies in a gap between them. Another method's value is for the mode that is highest in r²SCAN, though it may not be that method's own highest. It's r²SCAN's value times their ratio, which may be from a smaller cell or fewer k-points. A small v is a vacancy. For modes of heavier atoms, r²SCAN passed a check against 45 measured lines in semiconductors, with none in an oxide. It found no mode for one. Its harmonic values of the rest were 2.0% off on average and 9% at worst, and its changes between defects in one host were 8% off, with the right sign in 269 of the 270 that were over 3%. HSE06 was about 2% off, and PBEsol and RPBE 3 to 4% too low."], "members": [{"member": "Hf₀.₅Zr₀.₅O₂ in hafnia's polar orthorhombic form, with Hf and Zr in alternate (001) planes", "note": "In r²SCAN it lies 49% above the host's phonon bands. The light atom with the largest share is N (58%), which is nearest to O at 1.34 Å and O at 1.35 Å.", "r²SCAN": 1171.0, "HSE06": 1247.0, "PBEsol": 1148.0, "RPBE": 1122.0}, {"member": "monoclinic HfO₂", "note": "In r²SCAN it lies 53% above the host's phonon bands. The light atom with the largest share is N (56%), which is nearest to O at 1.30 Å and O at 1.37 Å.", "r²SCAN": 1252.0, "HSE06": 1330.0, "PBEsol": 1225.0, "RPBE": 1209.0}, {"member": "polar orthorhombic HfO₂", "note": "In r²SCAN it lies 48% above the host's phonon bands. The light atom with the largest share is N (58%), which is nearest to O at 1.34 Å and O at 1.36 Å.", "r²SCAN": 1163.0, "HSE06": 1243.0, "PBEsol": 1141.0, "RPBE": 1117.0}], "agreement": {"margin": 10.0, "all methods": {"on_each_member's_sign": {"agree": 3, "disagree": 0}, "on_each_pair's_order": {"agree": 2, "disagree": 0, "too_close_to_tell": 1}}, "HSE06 against r²SCAN": {"on_each_member's_sign": {"agree": 3, "disagree": 0}, "on_each_pair's_order": {"agree": 2, "disagree": 0, "too_close_to_tell": 1}, "mean_difference": 78.0, "mean_absolute_difference_as_percent_of_the_mean_size": 6.5, "mean_absolute_difference_in_changes_between_members_as_percent_of_their_mean_size": 4.5}, "PBEsol against r²SCAN": {"on_each_member's_sign": {"agree": 3, "disagree": 0}, "on_each_pair's_order": {"agree": 2, "disagree": 0, "too_close_to_tell": 1}, "mean_difference": -24.0, "mean_absolute_difference_as_percent_of_the_mean_size": 2.0, "mean_absolute_difference_in_changes_between_members_as_percent_of_their_mean_size": 5.6}, "RPBE against r²SCAN": {"on_each_member's_sign": {"agree": 3, "disagree": 0}, "on_each_pair's_order": {"agree": 2, "disagree": 0, "too_close_to_tell": 1}, "mean_difference": -46.0, "mean_absolute_difference_as_percent_of_the_mean_size": 3.8, "mean_absolute_difference_in_changes_between_members_as_percent_of_their_mean_size": 6.7}}}]}